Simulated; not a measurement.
{"formula": "Ir2VIn", "space_group": "P4/mmm", "property": "altermagnetism and spin splitting", "method": {"name": "r²SCAN", "program": "dft", "known_error": "Its classing of a given order agreed with a second analysis for all 137 antiferromagnets in our tests, so it is as sure as the calculated order and structure."}, "notes": ["The values leave out spin–orbit coupling.", "The remaining notes are on the crystal's structure and ground state.", "r²SCAN can give a metal moments that are too large, or that the real one lacks, and can choose the wrong order."], "caution": "The crystal's structure or ground state is in some doubt; see the notes after the results.", "values": {"is_altermagnet": false, "largest_spin_moment_within_a_sphere_μB": 0.76}, "structure": {"cell": {"a": 2.886, "c": 7.33}, "sites": [["Ir", "2g", 0, 0, 0.2225], ["V", "1c", 0.5, 0.5, 0], ["In", "1d", 0.5, 0.5, 0.5]], "relaxed_in": "r²SCAN", "starting_structure": "a guess, made by putting other elements into a known structure and scaling its cell"}, "ground_state": {"method": "r²SCAN", "program": "dft", "energy_above_hull_meV_per_atom": 71, "magnetic_order": "antiferromagnetic", "kind_of_order_is_decided_in_this_method": false}, "notes_on_the_results": {"notes": ["In the calculated order, spins are opposed in 1/4 of the V–V pairs at 2.89 Å and in half at 4.08 Å. The real crystal's pattern can be another.", "It isn't an altermagnet, since a translation takes one spin's atoms to the other's, which makes the two spins' bands the same at every k-point. None of the orders that were searched is one.", "The remaining notes are on the crystal's structure and ground state.", "The magnetic order is undecided, since the lowest states are too close to rank with confidence.", "In its magnetic order, a distortion strains the crystal by up to 0.3% and shifts atoms by up to 0.06 Å, which is averaged out in the structure that is given."]}}